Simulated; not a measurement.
{"property": "local vibrational modes of a defect", "host": "rutile GeO₂", "formula": "GeO2", "defect": "N on a site of O paired with an interstitial H", "symbol": "N_O–H_i", "charge": "0", "space_group_of_the_host": "P4_2/mnm", "series": ["Local modes of an interstitial H paired with another defect, in rutile GeO₂", "Local modes of N_O–H_i in rutile GeO₂, by charge", "Local modes of N_O–H_i(0) across hosts"], "method": "Every value is calculated by DFT, and not measured, in the plane-wave PAW program VASP 6.6.1, and is in the meta-GGA r²SCAN unless it's under another method's name. The cell has 84 sites, on the lattice of r²SCAN in our DFT code, with one mean-value k-point, a cutoff of 500 eV and the PAW files Ge_d, H_GW, N_GW_new and O_GW_new. Each run began with a rough one in PBEsol. The form and spin that it starts from were the lowest at this charge in HSE06, in a search of many sites, shapes and spins in our DFT code, on an earlier build, in which this charge is stable for some Fermi levels. That leaves out states whose carrier spreads into the host's bands. Such a search misses a lower form in about 4% of cases. r²SCAN relaxed that start, and moved each light atom (H#2 and N#1) by ±0.02 Å along three axes. The other force constants began as the perfect supercell's in r²SCAN, with guessed springs for new bonds. Those that a local mode needs were then calculated, by further moves along it, until at least 95% of it lay along calculated moves. That analysis is by our own code. To compare methods, the screened hybrid HSE06 and the GGAs PBEsol and RPBE were each set to relax the defect in that cell, and to move it there along the highest of those modes, up to three (only the highest of a degenerate set), allowing for a small change in their shape. All keep that one lattice. Each method's own would change its values. A stretch's anharmonic levels solve Schrödinger's equation on r²SCAN's curve along that mode alone. That leaves out its coupling to bends, rotation and the neighbours' own motion, which matters most for H between two atoms or in a strong hydrogen bond. There is no dispersion term, spin–orbit coupling, temperature or zero-point expansion of the lattice.", "lab_check": "For modes of H, r²SCAN passed a check against 43 measured lines, mostly stretches, in Si, Ge, III–V and II–VI compounds and oxides. Taking the anharmonic fundamental where one is given, it was 3.3% off on average and 12% at worst, and its changes between defects in one host were 15% off, with the right sign in all 61 that were over 3%. Ten of those stretches have only a harmonic value, which was 5% too high on average. With the same anharmonic shifts, HSE06 was about 4% off (mostly too high), PBEsol 6% (mostly too low) and RPBE 3%. For modes of heavier atoms, r²SCAN passed a check against 45 measured lines in semiconductors, with none in an oxide. It found no mode for one. Its harmonic values of the rest were 2.0% off on average and 9% at worst, and its changes between defects in one host were 8% off, with the right sign in 269 of the 270 that were over 3%. HSE06 was about 2% off, and PBEsol and RPBE 3 to 4% too low. Over both H and heavier atoms, 45 isotope shifts were 4.6% off. Most of the measured lines were read in abstracts, reviews and tables, and no mode in a gap of the host's bands was among them.", "known_error": "In 95 defects in oxides, nitrides and other crystals with wide gaps, a cell of about twice this size changed local modes by 0.5% on average and 2.6% at most, but for one that relaxed otherwise. A 2×2×2 k-mesh changed those of about 120 defects by 0.2% on average and 3% at most. Harder PAW files at 950 eV changed 115 defects' modes by 0.5% on average and 7% at most. Moving every atom changed three defects' by at most 0.2%. A mode near a band's edge can count as local in one cell and not in another, and one can be missed if it's weakly localised, above all in a gap, or if it lies mostly on a displaced neighbour. Under 1,000 cm⁻¹ HSE06's values, which come from its forces, are now and then rough. ", "definitions": "A local mode here lies outside the perfect crystal's phonon bands (over 1% above their top, or in a gap and 2.5% clear of them), and has at least 30% of its kinetic energy on the light atoms and their neighbours. The defect's other atoms may have modes of their own, which are given apart, and only where they were calculated and lie over 2% above the bands. The point group is that of the atoms within about 3 Å of the defect, to 0.05 Å. Modes that it makes degenerate are given as one, at their mean, since the cell's shape and its k-points can split them, and can lower the point group too. Wavenumbers are harmonic unless they're called anharmonic, and are for each element's commonest isotope. Whether a mode shows in infrared absorption or Raman scattering isn't calculated. A light atom's force constants and own wavenumbers are with every other atom held, along its three principal axes, and aren't lines of a spectrum. Its quartiles are those of the wavenumbers among which its kinetic energy along that axis is shared once all atoms move. Inside the host's bands these are rough, since they rest mostly on the perfect crystal's force constants, and are no sharp lines. A small v is a vacancy.", "notes": ["The perfect host's force constants were calculated with the PAW file Ge_d_GW in place of Ge_d."], "structure_in_r²SCAN": {"shape": "One N lies on a 3-fold site of O, with 1 H at 1.02 Å, 3 Ge at 1.92 to 1.93 Å and 1 O at 2.49 Å. One H lies between the sites, with 1 N at 1.02 Å, 5 O at 1.98 to 2.33 Å and 3 Ge at 2.20 to 2.30 Å. Those two atoms are 1.02 Å apart.", "point_group": "Cs", "atoms_Å": {"N#1": "0.000 0.000 0.000", "H#2": "0.647 -0.786 0.002", "Ge#3": "0.765 1.005 -1.442", "Ge#4": "0.764 1.006 1.441", "Ge#5": "-1.508 -1.209 0.002", "O#6": "1.594 -2.522 0.002"}, "largest_force_left_eV/Å": 0.003}, "electrons_in_r²SCAN": {"net_spin_μB": 0, "least_gap_within_one_spin_at_the_k_point_eV": 3.64, "energies_of_other_net_spins_above_it_unrelaxed_eV": {"2 μB": 3.61}}, "top_of_the_host's_phonon_bands_in_r²SCAN": "864 cm⁻¹, from the force constants of a perfect cell of 144 sites. Those lack the long-range field of the longest longitudinal optical waves, which may lie higher, or in a gap. Without that field a gap among the optical bands can also close, and a mode in it then isn't listed.", "local_modes": [{"r²SCAN_wavenumber_cm⁻¹": 3409, "degeneracy": 1, "lies": "295% above the host's phonon bands", "motion": "It mainly stretches N#1–H#2.", "shares_of_its_kinetic_energy": {"H#2": 0.94, "N#1": 0.06}, "moves_for_a_longest_of_1": {"N#1": "-0.04 0.05 0.00", "H#2": "0.66 -0.75 0.00"}, "changes_of_bonds_with_those_moves": {"N#1–H#2": 1.07}, "direction_of_H#2's_move": "90° from the c axis", "isotopes_in_r²SCAN": [{"change": "D in place of H at H#2", "wavenumber_cm⁻¹": 2486, "shift_cm⁻¹": -923.1, "ratio_of_H's_to_D's": 1.371}, {"change": "¹⁵N in place of ¹⁴N at N#1", "wavenumber_cm⁻¹": 3402, "shift_cm⁻¹": -7.0}], "anharmonic_in_r²SCAN": {"fundamental_cm⁻¹": 3247, "change_from_the_harmonic_%": -4.8, "first_overtone_cm⁻¹": 6323, "fundamental_with_D_cm⁻¹": 2401, "ratio_of_H's_to_D's": 1.352, "change_in_N#1–H#2_in_Å_and_energy_in_eV": ["-0.261 2.614", "-0.130 0.463", "0.000 0.000", "0.130 0.259", "0.261 0.796", "0.391 1.384", "0.522 1.913"]}, "by_method_cm⁻¹": {"r²SCAN": 3409, "HSE06": 3449, "PBEsol": 3216, "RPBE": 3327}, "methods'_range_as_%_of_their_mean": 7.0}, {"r²SCAN_wavenumber_cm⁻¹": 1352, "degeneracy": 1, "lies": "57% above the host's phonon bands", "motion": "H#2 moves across its bond to N#1: a bend, or wag.", "shares_of_its_kinetic_energy": {"H#2": 0.96, "N#1": 0.03}, "moves_for_a_longest_of_1": {"H#2": "-0.76 -0.65 0.00"}, "direction_of_H#2's_move": "90° from the c axis", "isotopes_in_r²SCAN": [{"change": "D in place of H at H#2", "wavenumber_cm⁻¹": 991, "shift_cm⁻¹": -360.3, "ratio_of_H's_to_D's": 1.363}, {"change": "¹⁵N in place of ¹⁴N at N#1", "wavenumber_cm⁻¹": 1350, "shift_cm⁻¹": -1.4}], "by_method_cm⁻¹": {"r²SCAN": 1352, "HSE06": 1344, "PBEsol": 1307, "RPBE": 1327}, "methods'_range_as_%_of_their_mean": 3.4}, {"r²SCAN_wavenumber_cm⁻¹": 1066, "degeneracy": 1, "lies": "23% above the host's phonon bands", "motion": "H#2 moves across its bond to N#1: a bend, or wag.", "shares_of_its_kinetic_energy": {"H#2": 0.89, "N#1": 0.1}, "moves_for_a_longest_of_1": {"N#1": "0.00 0.00 0.09", "H#2": "0.00 0.00 -1.00"}, "direction_of_H#2's_move": "0° from the c axis", "isotopes_in_r²SCAN": [{"change": "D in place of H at H#2", "no_value": "It then mixes with other modes, or no longer counts as local."}, {"change": "¹⁵N in place of ¹⁴N at N#1", "wavenumber_cm⁻¹": 1063, "shift_cm⁻¹": -3.2}], "by_method_cm⁻¹": {"r²SCAN": 1066, "HSE06": 1070, "PBEsol": 1030, "RPBE": 1049}, "methods'_range_as_%_of_their_mean": 3.8}], "light_atoms_in_r²SCAN": [{"atom": "H#2", "neighbours_Å": {"N#1": 1.018}, "nearest_N_O_or_F_that_it_faces": "O#6, at 1.98 Å from it and 2.98 Å from N#1, with an angle of 169° at the H", "principal_axes": [{"axis": "-0.66 0.75 0.00", "force_constant_eV/Å²": 40.5, "own_wavenumber_cm⁻¹": 3305, "quartiles_cm⁻¹": [3410, 3410, 3410]}, {"axis": "0.75 0.66 0.00", "force_constant_eV/Å²": 6.58, "own_wavenumber_cm⁻¹": 1332, "quartiles_cm⁻¹": [1350, 1350, 1350]}, {"axis": "0.00 0.00 1.00", "force_constant_eV/Å²": 3.9, "own_wavenumber_cm⁻¹": 1026, "quartiles_cm⁻¹": [1070, 1070, 1070]}], "harmonic_zero_point_energy_saved_by_D_meV": 100}, {"atom": "N#1", "neighbours_Å": {"H#2": 1.018, "Ge#4": 1.916, "Ge#3": 1.916, "Ge#5": 1.933}, "principal_axes": [{"axis": "-0.57 0.82 -0.01", "force_constant_eV/Å²": 49.4, "own_wavenumber_cm⁻¹": 979, "quartiles_cm⁻¹": [470, 500, 560]}, {"axis": "0.82 0.57 0.00", "force_constant_eV/Å²": 32.8, "own_wavenumber_cm⁻¹": 798, "quartiles_cm⁻¹": [710, 860, 860]}, {"axis": "0.00 0.01 1.00", "force_constant_eV/Å²": 24.9, "own_wavenumber_cm⁻¹": 695, "quartiles_cm⁻¹": [610, 680, 710]}]}], "bonds_by_method_Å": {"H#2···O#6": {"r²SCAN": 1.977, "HSE06": 1.979, "PBEsol": 1.919, "RPBE": 1.933}, "N#1–H#2": {"r²SCAN": 1.018, "HSE06": 1.018, "PBEsol": 1.037, "RPBE": 1.025}}, "host_crystal": {"primitive_cell_Å": ["0.0000 0.0000 2.8701", "4.4116 0.0000 0.0000", "0.0000 4.4116 0.0000"], "supercell_matrices": {"84 sites": [[3, -1, 0], [0, -2, -1], [-1, 1, -2]]}}, "run_times": ["r²SCAN relaxation, force constants and local modes, in VASP, in the small cell (85 atoms): 2,116 s on 16 vCPUs (AMD EPYC).", "HSE06 relaxation and displacements, in VASP, in the small cell (85 atoms): 3,109 s on 32 vCPUs (AMD EPYC).", "PBEsol relaxation and displacements, in VASP, in the small cell (85 atoms): 489 s on 16 vCPUs (AMD EPYC).", "RPBE relaxation and displacements, in VASP, in the small cell (85 atoms): 744 s on 16 vCPUs (AMD EPYC).", "r²SCAN single point at another spin, in VASP, in the small cell (85 atoms): 279 s on 16 vCPUs (AMD EPYC)."]}